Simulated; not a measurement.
{"material": "amorphous Si₉₅Sr₅ oxide", "family": "silicate, aluminate and oxynitride glasses", "design": {"Al": 0, "Mg": 0, "Sr": 5, "La": 0, "Y": 0, "Sc": 0, "Ta": 0, "Ti": 0, "nitrogen": 0}, "nominal_atomic_percent": {"Si": 32.2, "Sr": 1.7, "O": 66.1}, "method": "One small cell of this glass, which a learned potential quenched from the melt. r²SCAN in the DFT code relaxed the atoms without spin, in a cell whose volume the potential had set, and HSE06 was run on the result. A gap lies between a cell's highest filled and lowest empty levels at Γ, so tail and defect states count. The formation energy is from the elements' crystals and O₂ and N₂ molecules, with no correction. The quench is many orders of magnitude faster than any real melt's, and the glass has no hydrogen or pores, so a deposited film may be denser or lighter. This composition may crystallise or unmix when it is really melted.", "check_against_measurements": "None of these values has been checked against measurements.", "atoms_in_the_cell": {"O": 52, "Si": 25, "Sr": 2}, "shows_crystalline_order": false, "formation_energy_ev_per_atom": -2.93, "r2scan_gap_ev": 4.859, "hse06_gap_ev": 5.915, "relaxation": {"converged": true, "steps": 10, "energy_change_ev": -0.1, "largest_force_left_ev_per_angstrom": 0.025}, "structure_from_the_learned_potential": {"cubic_cell_side_angstrom": 10.646, "positions_angstrom": {"O": [[1.052, 5.938, 7.835], [2.221, 7.154, 2.519], [4.393, 6.975, 0.923], [5.084, 1.685, 1.574], [1.118, 6.912, 5.104], [2.056, 6.463, 10.498], [4.991, 3.847, 0.123], [0.67, 9.659, 8.209], [9.668, 7.283, 0.038], [3.202, 8.415, 4.765], [6.781, 3.804, 2.28], [2.834, 0.035, 1.685], [7.404, 2.671, 0.328], [0.778, 9.224, 0.884], [7.002, 2.167, 7.425], [5.599, 6.057, 9.303], [4.606, 2.619, 8.523], [8.154, 5.605, 9.127], [3.027, 2.126, 10.593], [3.082, 4.826, 1.788], [7.195, 0.043, 6.011], [0.453, 0.843, 2.302], [8.054, 8.295, 5.284], [3.604, 9.892, 7.013], [6.089, 4.519, 7.352], [6.918, 10.338, 0.859], [5.452, 8.895, 5.437], [3.945, 0.433, 4.652], [8.961, 9.052, 1.847], [1.449, 3.921, 3.545], [0.435, 4.364, 5.885], [9.553, 6.403, 6.385], [7.03, 6.822, 7.119], [8.864, 4.958, 0.883], [9.063, 0.501, 7.792], [2.18, 2.32, 5.525], [3.596, 5.379, 4.396], [9.357, 9.806, 10.001], [1.196, 9.248, 3.465], [8.884, 8.548, 7.8], [7.094, 6.845, 0.629], [6.694, 10.618, 8.762], [8.542, 0.748, 2.909], [9.486, 2.954, 2.157], [3.343, 6.955, 8.231], [6.839, 9.655, 3.43], [4.547, 0.03, 10.353], [4.841, 2.601, 5.939], [2.818, 4.409, 9.177], [10.361, 2.156, 4.476], [5.703, 8.541, 9.908], [3.79, 2.853, 3.538]], "Si": [[6.072, 10.096, 10.144], [1.902, 7.846, 3.972], [9.871, 8.827, 0.52], [3.041, 4.32, 3.354], [3.979, 9.685, 5.52], [3.821, 0.99, 0.816], [0.928, 3.181, 4.888], [5.611, 2.947, 7.306], [5.651, 7.073, 10.568], [3.693, 2.026, 4.939], [7.797, 10.122, 2.219], [2.908, 6.348, 1.269], [5.951, 2.976, 1.104], [6.778, 5.685, 8.266], [9.883, 1.646, 2.999], [8.452, 7.528, 6.654], [3.817, 3.301, 9.764], [1.337, 10.158, 2.119], [9.776, 9.799, 8.403], [6.921, 9.437, 5.03], [2.317, 5.951, 8.916], [8.462, 6.213, 10.633], [8.222, 3.608, 1.442], [7.493, 0.642, 7.501], [0.459, 5.941, 6.297]], "Sr": [[4.507, 6.613, 6.134], [2.778, 9.21, 9.016]]}}, "structure_relaxed_by_dft": {"cubic_cell_side_angstrom": 10.646, "positions_angstrom": {"O": [[1.098, 5.932, 7.805], [2.25, 7.174, 2.519], [4.375, 6.983, 0.891], [5.098, 1.699, 1.602], [1.104, 6.906, 5.08], [2.042, 6.442, 10.497], [5.024, 3.839, 0.128], [0.631, 9.546, 8.157], [9.652, 7.29, 0.045], [3.146, 8.445, 4.816], [6.802, 3.822, 2.274], [2.813, 0.054, 1.678], [7.42, 2.654, 0.339], [0.778, 9.235, 0.85], [7.005, 2.137, 7.39], [5.607, 6.084, 9.3], [4.626, 2.566, 8.554], [8.143, 5.601, 9.152], [3.046, 2.14, 10.618], [3.106, 4.845, 1.806], [7.181, 10.625, 6.029], [0.429, 0.828, 2.301], [8.02, 8.24, 5.273], [3.696, 9.94, 7.019], [6.079, 4.477, 7.411], [6.942, 10.372, 0.869], [5.428, 8.887, 5.358], [3.927, 0.454, 4.644], [8.991, 9.094, 1.845], [1.435, 3.915, 3.531], [0.437, 4.366, 5.87], [9.57, 6.414, 6.4], [7.03, 6.757, 7.105], [8.89, 4.957, 0.895], [9.074, 0.483, 7.774], [2.161, 2.324, 5.508], [3.524, 5.388, 4.437], [9.35, 9.803, 9.983], [1.184, 9.244, 3.452], [8.805, 8.547, 7.799], [7.083, 6.813, 0.649], [6.687, 10.638, 8.776], [8.522, 0.79, 2.912], [9.512, 2.964, 2.148], [3.349, 6.993, 8.247], [6.874, 9.643, 3.419], [4.56, 0.042, 10.383], [4.797, 2.621, 5.964], [2.892, 4.429, 9.149], [10.346, 2.162, 4.477], [5.746, 8.556, 9.932], [3.794, 2.895, 3.558]], "Si": [[6.084, 10.112, 10.163], [1.894, 7.848, 3.978], [9.866, 8.837, 0.503], [3.015, 4.342, 3.371], [3.977, 9.707, 5.511], [3.832, 1.004, 0.841], [0.916, 3.185, 4.877], [5.605, 2.909, 7.319], [5.656, 7.086, 10.57], [3.674, 2.043, 4.937], [7.821, 10.149, 2.221], [2.9, 6.354, 1.262], [5.976, 2.977, 1.117], [6.777, 5.658, 8.283], [9.884, 1.659, 3.005], [8.432, 7.506, 6.655], [3.844, 3.298, 9.77], [1.317, 10.148, 2.108], [9.757, 9.767, 8.383], [6.918, 9.399, 5.015], [2.341, 5.963, 8.905], [8.456, 6.205, 0.007], [8.239, 3.6, 1.436], [7.497, 0.61, 7.499], [0.466, 5.935, 6.286]], "Sr": [[4.51, 6.608, 6.123], [2.751, 9.267, 8.971]]}}, "run_times": ["a learned potential's quench at 7 K/ps in LAMMPS, 4 melts to a run, 4 runs (399 to 401 atoms): 4,181 to 5,667 s each on 4 vCPUs (AMD EPYC).", "a learned potential's quench of 6 small cells in LAMMPS (80 atoms): 213 s on 4 vCPUs (AMD EPYC).", "r²SCAN relaxation, 6 runs (79 to 80 atoms): 33 to 73 s each on 16 vCPUs (AMD EPYC, Intel Xeon).", "r²SCAN single point, 6 runs (79 to 80 atoms): 5 to 14 s each on 16 vCPUs (AMD EPYC, Intel Xeon).", "HSE06 single point, 6 runs (79 to 80 atoms): 13 to 32 s each on 16 vCPUs (AMD EPYC, Intel Xeon)."]}